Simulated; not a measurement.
{"formula": "LaY3Co8P8", "space_group": "P4/mmm", "property": "Bader charges", "method": {"name": "r²SCAN, with Bader's analysis of the density", "program": "our DFT code", "known_error": "In our tests on over 100 crystals, our DFT code's and VASP's mean charges of an element differed by 0.01 e in the median, and by about 0.3 e at most, in perchlorates, where our DFT code's match a calculation with all the electrons."}, "notes": ["Sites are numbered by element in the order of the structure's list, and are given only where an element's atoms differ by 0.05 e or more.", "A Bader charge is not an oxidation state: in a salt it's usually smaller, and in an alloy it also counts how the atoms share the space.", "Our own script averages the atoms' charges, and gives any maximum of the density on a bond between two like atoms of a non-metal or metalloid to those atoms.", "Electrons between the atoms, as in an electride, count as an atom's unless the density has a maximum there.", "The remaining notes are on the crystal's structure and ground state.", "r²SCAN can give a metal moments that are too large, or that the real one lacks, and can choose the wrong order."], "caution": "The crystal's structure or ground state is in some doubt; see the notes after the results.", "values": {"mean_charges_e": {"La": 1.56, "Y": 1.73, "Co": 0.01, "P": -0.85}, "charges_of_unlike_sites_e": {"Co1": 0.03, "Co2": -0.02, "P1": -0.8, "P2": -0.85, "P3": -0.91, "P4": -0.85}, "mean_basin_volumes_Å3": {"La": 20.6, "Y": 13.7, "Co": 11.3, "P": 16.7}}, "structure": {"cell": {"a": 3.837, "c": 19.416}, "sites": [["La", "1a", 0, 0, 0], ["Y", "1b", 0, 0, 0.5], ["Y", "2h", 0.5, 0.5, 0.2594], ["Co", "4i", 0, 0.5, 0.1398], ["Co", "4i", 0, 0.5, 0.3798], ["P", "2g", 0, 0, 0.1963], ["P", "2g", 0, 0, 0.3215], ["P", "2h", 0.5, 0.5, 0.0824], ["P", "2h", 0.5, 0.5, 0.4376]], "relaxed_in": "r²SCAN", "starting_structure": "a guess, made by putting other elements into another crystal's structure, and relaxing or resizing it with learned potentials"}, "ground_state": {"method": "r²SCAN", "program": "our DFT code", "energy_above_hull_meV_per_atom": 0, "magnetic_order": "antiferromagnetic", "kind_of_order_is_decided_in_this_method": false}, "notes_on_the_results": {"notes": ["The remaining notes are on the crystal's structure and ground state.", "The magnetic order is undecided, since the lowest states are too close to rank with confidence."]}, "run_times": {"this_property": ["Our DFT code, r²SCAN single point with Bader charges (40 atoms, 162 k-points, spin-polarised): 2.1 min on 16 vCPUs (AMD EPYC)."]}}